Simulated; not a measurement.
{"material": "amorphous Ge₄₀Sb₁₁S₄₉", "family": "chalcogenide glasses", "design": {"Ge": 40, "As": 0, "Sb": 11, "Si": 0, "Ga": 0, "chalcogens": {"S": 100}}, "nominal_atomic_percent": {"Ge": 40, "Sb": 11, "S": 49.0}, "method": "One small cell of this glass, which a learned potential quenched from the melt. r²SCAN-D3 in the DFT code relaxed the atoms without spin, in a cell whose volume the potential had set, and HSE06 was run on the result. A gap lies between a cell's highest filled and lowest empty levels at Γ. The gap without tail states leaves about four orbitals per hundred atoms out of each band. The formation energy is from the elements' crystals, with no correction. The quench is many orders of magnitude faster than any real melt's, and the glass has no hydrogen or pores, so a deposited film may be denser or lighter. This composition may crystallise or unmix when it is really melted. In tests r²SCAN-D3 lowered the potential's resting cells by 20 to 75 meV/atom, so the potential's structures are approximate.", "check_against_measurements": "None of these values has been checked against measurements.", "atoms_in_the_cell": {"Ge": 32, "S": 39, "Sb": 8}, "shows_crystalline_order": false, "formation_energy_ev_per_atom": -0.15, "r2scan_gap_ev": 0.806, "r2scan_gap_without_tail_states_ev": 1.504, "hse06_gap_ev": 1.11, "hse06_gap_without_tail_states_ev": 1.892, "relaxation": {"converged": true, "steps": 21, "energy_change_ev": -2.451, "largest_force_left_ev_per_angstrom": 0.045}, "structure_from_the_learned_potential": {"cubic_cell_side_angstrom": 12.652, "positions_angstrom": {"Ge": [[3.603, 11.077, 0.622], [11.466, 11.282, 6.806], [6.196, 4.441, 12.57], [11.835, 7.582, 4.893], [12.526, 0.32, 0.051], [10.389, 9.958, 0.68], [9.093, 2.745, 7.403], [3.956, 3.53, 9.25], [4.86, 1.783, 10.907], [11.948, 8.008, 10.244], [7.645, 8.789, 10.561], [3.665, 4.253, 12.561], [1.456, 9.248, 7.658], [2.218, 9.587, 3.205], [11.671, 3.525, 12.287], [6.63, 2.646, 5.45], [10.343, 4.722, 3.05], [6.594, 5.254, 2.319], [1.141, 0.822, 5.172], [4.356, 5.573, 3.434], [10.792, 6.177, 8.343], [6.649, 11.946, 4.334], [7.562, 5.283, 10.404], [4.117, 12.278, 9.87], [9.237, 0.641, 0.886], [0.036, 4.349, 6.004], [6.806, 12.649, 7.806], [12.31, 2.794, 9.208], [1.647, 7.521, 0.525], [10.139, 6.771, 0.716], [6.735, 10.168, 0.686], [10.092, 11.348, 10.035]], "S": [[4.386, 3.75, 4.915], [8.648, 11.314, 12.169], [10.688, 5.643, 5.951], [0.197, 4.978, 8.371], [3.897, 9.047, 1.517], [7.22, 7.383, 1.915], [0.387, 8.665, 2.064], [9.539, 4.286, 9.237], [11.126, 11.995, 1.723], [6.761, 2.313, 12.113], [10.565, 1.409, 11.713], [3.03, 5.122, 10.595], [6.578, 6.922, 9.045], [12.23, 6.6, 12.093], [1.461, 8.048, 9.623], [11.788, 10.156, 11.404], [5.514, 12.158, 0.795], [0.178, 11.449, 4.905], [6.578, 8.135, 5.551], [6.768, 1.331, 3.505], [3.223, 2.027, 12.443], [9.689, 4.293, 0.768], [8.233, 1.21, 8.997], [7.804, 10.57, 2.91], [0.553, 11.415, 8.522], [11.329, 1.933, 7.238], [5.864, 11.089, 9.118], [2.032, 11.918, 2.03], [11.835, 8.821, 6.972], [8.14, 4.59, 3.852], [2.047, 2.307, 8.543], [5.229, 1.352, 7.017], [1.212, 6.424, 5.267], [2.787, 11.017, 11.219], [4.51, 11.372, 4.594], [7.928, 11.659, 6.145], [9.002, 6.923, 11.27], [0.176, 2.376, 1.496], [9.103, 9.541, 8.952]], "Sb": [[3.376, 0.725, 3.61], [2.578, 0.047, 7.62], [8.421, 8.249, 3.888], [11.646, 2.254, 3.664], [7.184, 6.038, 6.755], [2.185, 5.182, 1.915], [3.631, 7.498, 5.217], [4.395, 5.213, 6.95]]}}, "structure_relaxed_by_dft": {"cubic_cell_side_angstrom": 12.652, "positions_angstrom": {"Ge": [[3.763, 11.047, 0.585], [11.464, 11.471, 6.661], [6.321, 4.231, 12.615], [11.841, 7.743, 4.883], [12.629, 0.116, 12.649], [10.595, 9.729, 0.398], [8.789, 2.745, 7.812], [3.885, 3.61, 9.268], [4.8, 1.764, 10.823], [12.155, 7.837, 10.2], [7.454, 8.928, 10.45], [3.77, 4.337, 12.579], [1.191, 9.394, 7.613], [2.21, 9.661, 3.048], [11.749, 3.256, 12.248], [6.337, 2.965, 5.511], [10.845, 4.622, 2.932], [6.549, 5.017, 2.367], [0.885, 1.011, 5.037], [4.447, 5.735, 3.711], [10.515, 6.316, 8.614], [6.624, 12.157, 4.198], [7.77, 5.438, 10.867], [3.959, 12.305, 9.748], [9.358, 0.394, 0.831], [12.419, 4.293, 6.308], [6.808, 12.563, 7.742], [12.284, 2.775, 9.216], [1.907, 7.513, 0.403], [10.447, 6.756, 0.785], [6.804, 10.237, 0.902], [10.035, 11.212, 9.799]], "S": [[3.966, 3.804, 5.162], [8.721, 11.018, 12.045], [10.686, 5.878, 5.907], [12.596, 5.04, 8.61], [4.039, 9.126, 1.729], [7.062, 7.186, 1.865], [0.552, 8.643, 2.003], [9.339, 4.137, 9.771], [11.222, 11.668, 1.6], [6.811, 2.22, 11.785], [10.659, 1.171, 11.662], [3.07, 5.206, 10.621], [6.477, 6.618, 9.376], [12.458, 6.516, 12.152], [1.681, 8.119, 9.336], [11.936, 9.958, 11.162], [5.55, 12.257, 0.794], [0.207, 11.482, 4.816], [6.808, 7.616, 5.67], [6.934, 1.638, 3.666], [3.262, 2.139, 12.391], [9.93, 4.087, 0.78], [8.364, 0.772, 9.051], [7.838, 10.734, 2.948], [0.654, 11.576, 8.36], [11.067, 2.33, 7.1], [5.675, 11.057, 8.946], [2.061, 11.795, 1.984], [11.69, 9.006, 7.025], [8.447, 4.765, 3.77], [1.986, 2.539, 8.254], [5.406, 1.537, 7.153], [1.369, 6.847, 5.266], [2.976, 10.806, 11.195], [4.433, 11.784, 4.586], [7.729, 11.51, 6.032], [9.143, 7.155, 11.379], [0.239, 2.16, 1.478], [8.872, 9.496, 8.796]], "Sb": [[3.182, 0.912, 3.385], [2.534, 0.3, 7.349], [8.476, 7.302, 3.882], [11.346, 1.902, 3.407], [7.099, 5.624, 7.079], [2.405, 5.218, 1.946], [2.904, 8.675, 5.552], [4.2, 5.308, 7.149]]}}, "run_times": ["a learned potential's quench at 0.5 K/ps in LAMMPS, 4 melts to a run, 4 runs (400 atoms): 6,328 to 6,832 s each on 4 vCPUs (AMD EPYC).", "a learned potential's quench of 6 small cells in LAMMPS (79 atoms): 219 s on 4 vCPUs (AMD EPYC).", "r²SCAN-D3 relaxation, 6 runs (77 to 82 atoms): 95 to 234 s each on 16 vCPUs (Intel Xeon).", "r²SCAN-D3 single point, 6 runs (77 to 82 atoms): 8 to 20 s each on 16 vCPUs (Intel Xeon).", "HSE06 single point, 6 runs (77 to 82 atoms): 19 to 39 s each on 16 vCPUs (Intel Xeon)."]}